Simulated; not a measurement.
{"material": "amorphous Y₄₅Si₃₃Al₂₂ oxide", "family": "silicate, aluminate and oxynitride glasses", "design": {"Al": 22, "Mg": 0, "Sr": 0, "La": 0, "Y": 45, "Sc": 0, "Ta": 0, "Ti": 0, "nitrogen": 0}, "nominal_atomic_percent": {"Y": 16.89, "Si": 12.38, "Al": 8.26, "O": 62.48}, "method": "One small cell of this glass, which a learned potential quenched from the melt. r²SCAN in the DFT code relaxed the atoms without spin, in a cell whose volume the potential had set, and HSE06 was run on the result. A gap lies between a cell's highest filled and lowest empty levels at Γ, so tail and defect states count. The formation energy is from the elements' crystals and O₂ and N₂ molecules, with no correction. The quench is many orders of magnitude faster than any real melt's, and the glass has no hydrogen or pores, so a deposited film may be denser or lighter. This composition may crystallise or unmix when it is really melted.", "check_against_measurements": "None of these values has been checked against measurements.", "atoms_in_the_cell": {"Al": 7, "O": 50, "Si": 10, "Y": 13}, "shows_crystalline_order": false, "formation_energy_ev_per_atom": -3.352, "r2scan_gap_ev": 4.306, "hse06_gap_ev": 5.379, "relaxation": {"converged": true, "steps": 6, "energy_change_ev": -0.085, "largest_force_left_ev_per_angstrom": 0.032}, "structure_from_the_learned_potential": {"cubic_cell_side_angstrom": 10.171, "positions_angstrom": {"Al": [[8.629, 7.744, 4.159], [8.903, 5.465, 5.777], [2.436, 0.206, 1.373], [8.891, 1.703, 1.351], [8.269, 0.82, 4.528], [4.187, 9.357, 5.717], [0.042, 0.252, 9.149]], "O": [[2.014, 3.891, 7.734], [8.832, 0.508, 0.07], [8.968, 1.059, 2.945], [5.591, 7.659, 1.87], [1.728, 0.342, 2.949], [1.277, 6.282, 8.347], [9.887, 9.095, 8.053], [3.72, 1.349, 1.21], [9.326, 7.184, 10.117], [0.082, 4.381, 5.984], [3.483, 6.55, 2.821], [1.686, 4.001, 2.836], [2.267, 2.993, 5.359], [6.827, 7.917, 8.996], [5.413, 3.141, 6.538], [6.545, 9.877, 2.653], [5.491, 5.288, 5.042], [1.359, 10.043, 0.056], [9.714, 5.23, 1.707], [0.159, 2.675, 1.381], [7.66, 4.379, 6.384], [1.629, 4.551, 0.171], [5.443, 8.607, 6.646], [9.723, 4.388, 8.68], [7.434, 3.481, 8.958], [0.224, 7.765, 4.627], [0.956, 7.454, 1.807], [8.526, 7.708, 2.308], [3.207, 8.772, 1.487], [4.494, 0.9, 5.939], [8.744, 6.854, 6.847], [6.722, 7.587, 4.117], [6.828, 5.169, 0.681], [5.242, 3.841, 2.893], [7.437, 2.683, 1.389], [7.106, 1.047, 7.03], [2.407, 9.39, 5.693], [2.398, 5.665, 5.651], [4.421, 8.963, 3.996], [3.771, 1.39, 8.677], [6.633, 1.637, 4.595], [0.473, 1.578, 8.122], [3.747, 6.744, 0.071], [8.308, 9.319, 5.036], [5.78, 5.574, 7.714], [5.232, 2.965, 0.142], [5.823, 0.403, 0.089], [9.481, 1.763, 5.399], [2.804, 8.403, 8.097], [8.513, 5.883, 4.177]], "Si": [[1.094, 4.761, 8.812], [5.825, 8.6, 3.288], [5.92, 1.663, 6.092], [1.686, 4.322, 6.162], [4.648, 1.451, 9.979], [6.724, 3.609, 0.206], [6.026, 4.652, 6.41], [9.666, 6.864, 1.498], [0.78, 4.168, 1.51], [3.995, 7.336, 1.524]], "Y": [[7.349, 9.054, 0.605], [0.983, 7.847, 6.719], [4.741, 7.397, 8.312], [5.647, 1.793, 2.471], [0.74, 2.067, 3.749], [2.021, 8.384, 3.601], [2.436, 1.36, 7.104], [6.69, 5.54, 3.009], [7.647, 8.899, 7.1], [3.547, 4.672, 3.945], [1.663, 7.852, 9.852], [8.869, 2.659, 7.406], [7.954, 5.834, 8.844]]}}, "structure_relaxed_by_dft": {"cubic_cell_side_angstrom": 10.171, "positions_angstrom": {"Al": [[8.637, 7.744, 4.157], [8.902, 5.464, 5.77], [2.419, 0.209, 1.368], [8.89, 1.719, 1.333], [8.278, 0.811, 4.514], [4.185, 9.354, 5.723], [0.046, 0.244, 9.145]], "O": [[2.014, 3.895, 7.735], [8.826, 0.525, 0.05], [8.98, 1.08, 2.932], [5.592, 7.66, 1.875], [1.729, 0.356, 2.956], [1.244, 6.284, 8.341], [9.834, 9.116, 8.037], [3.719, 1.343, 1.216], [9.306, 7.202, 10.13], [0.097, 4.397, 5.988], [3.483, 6.569, 2.842], [1.668, 4.042, 2.837], [2.262, 3.018, 5.352], [6.806, 7.906, 9.007], [5.416, 3.135, 6.543], [6.567, 9.865, 2.661], [5.489, 5.283, 5.042], [1.346, 10.015, 0.06], [9.691, 5.236, 1.693], [0.162, 2.69, 1.386], [7.671, 4.349, 6.352], [1.617, 4.59, 0.173], [5.431, 8.579, 6.64], [9.718, 4.359, 8.695], [7.426, 3.472, 8.954], [0.228, 7.757, 4.637], [0.964, 7.427, 1.825], [8.537, 7.714, 2.316], [3.198, 8.775, 1.488], [4.504, 0.897, 5.946], [8.744, 6.85, 6.842], [6.722, 7.567, 4.129], [6.826, 5.155, 0.684], [5.228, 3.818, 2.913], [7.424, 2.684, 1.383], [7.114, 1.039, 7.027], [2.404, 9.395, 5.695], [2.421, 5.684, 5.669], [4.431, 8.973, 4.001], [3.771, 1.336, 8.69], [6.646, 1.642, 4.592], [0.497, 1.556, 8.105], [3.763, 6.748, 0.083], [8.299, 9.316, 5.027], [5.825, 5.554, 7.708], [5.219, 2.968, 0.146], [5.838, 0.415, 0.108], [9.492, 1.754, 5.388], [2.8, 8.383, 8.092], [8.518, 5.867, 4.161]], "Si": [[1.084, 4.762, 8.81], [5.837, 8.593, 3.301], [5.934, 1.662, 6.091], [1.698, 4.346, 6.168], [4.644, 1.458, 9.991], [6.712, 3.609, 0.19], [6.044, 4.637, 6.401], [9.669, 6.872, 1.497], [0.77, 4.193, 1.505], [4.001, 7.35, 1.531]], "Y": [[7.359, 9.039, 0.603], [0.97, 7.871, 6.744], [4.723, 7.356, 8.283], [5.655, 1.792, 2.474], [0.72, 2.1, 3.729], [2.007, 8.395, 3.606], [2.456, 1.409, 7.102], [6.685, 5.54, 3.018], [7.629, 8.898, 7.098], [3.544, 4.689, 3.939], [1.701, 7.822, 9.862], [8.887, 2.653, 7.387], [7.947, 5.828, 8.85]]}}, "run_times": ["a learned potential's quench at 7 K/ps in LAMMPS, 4 melts to a run, 4 runs (397 to 400 atoms): 3,165 to 3,551 s each on 4 vCPUs (AMD EPYC).", "a learned potential's quench of 6 small cells in LAMMPS (80 atoms): 205 s on 4 vCPUs (AMD EPYC).", "r²SCAN relaxation, 6 runs (80 atoms): 21 to 64 s each on 16 vCPUs (AMD EPYC).", "r²SCAN single point, 6 runs (80 atoms): 6 to 15 s each on 16 vCPUs (AMD EPYC, Intel Xeon).", "HSE06 single point, 6 runs (80 atoms): 12 to 57 s each on 16 vCPUs (AMD EPYC, Intel Xeon)."]}